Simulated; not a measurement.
{"subject": "Diffusion of O as an interstitial along the Σ5 (310)[001] symmetric tilt boundary of RuAl (CsCl type)", "series": ["Interstitials diffusing along the Σ5 (310)[001] symmetric tilt boundary of RuAl (CsCl type), in which the moving element changes", "Diffusion of O as an interstitial along grain boundaries of RuAl (CsCl type), in which the boundary changes"], "method": "Plane-wave PAW r²SCAN, at a cutoff of 540 eV, with no spin–orbit coupling, zero-point energy, tunnelling or entropy. The periodic cell has 156 sites and one defect, 8.9 Å from its images. Its size is fixed, as are the atoms at its second boundary, 12.5 Å away. The perfect crystal's cell has 128 sites, and meshes that are about as dense. A learned potential proposed the defect's forms and the hops between them, some of several atoms at once, within about 4.5 Å of the boundary. An optimiser of ours then relaxed on r²SCAN's forces the forms that might be lowest, and the forms and saddles of the lowest routes, aiming at 0.03 eV/Å, on 4 k-points and with a Gaussian smearing of 0.25 eV. Those runs had no spin. Hops in which atoms pass from site to site in a ring round the cell, or that take an antisite about half its width from the rest of the defect, were left out. Each relaxed hop was traced from end to end, in steps that move no atom by more than about 1 Å, so a short one may have no points but its ends and its top. No frequencies were calculated. Each energy is a single point on 26 k-points, with a search for lower electronic states, extrapolated from a smearing of 0.15 eV. There the program solves a few k-points and interpolates to the rest, and the search's trials take a coarser mesh. The other methods are such single points on r²SCAN's deciding structures, on 26 k-points, scaled to their own volume of RuAl: PBEsol (510 eV, lengths × 0.9975) and RPBE (510 eV, lengths × 1.0131). Lengths, charges and moments are r²SCAN's. A route is a chain of hops that carries O on without end, at least partly along the named direction, and its migration barrier is its highest point over that defect's lowest form. Each migration barrier counts from the lowest state in its own cell, so where the boundary binds the mover it can have a higher one than the crystal and still carry more.", "known_errors": "In random cases without a gap, a second search, twice as hard and on another potential, changed the easiest direction's value by 0.03 eV on average (2% of the mean value), and by over 0.1 eV in 4 of 32, and the other direction's by 0.02 eV on average (1% of the mean value), and by over 0.1 eV in 3 of 32. In tests, mostly of metals' grain boundaries, a new search in a cell of about twice the area changed the easiest direction's value by 0.15 eV on average (8% of the mean value), and by over 0.1 eV in 7 of 12, and the other direction's by 0.13 eV on average (6% of the mean value), and by over 0.1 eV in 3 of 11. One ordered boundary or interface at 0 K isn't a real one, which is more disordered and has many routes.", "lab_check": "Too few measurements could be compared to pass or fail our migration barriers in conducting compounds. The mean error of r²SCAN was 1.56 eV for 3 loosely measured activation energies of guests in films of TiN (205% of their size, with all of ours too high). Such measurements disagree widely, and a film may have open gaps between its grains.", "clean_boundary": {"method": "r²SCAN", "crystal": "CsCl type", "sigma": 5, "disorientation_deg": 36.87, "energy_J_m2": 1.424, "excess_volume_A": 0.25, "work_of_separation_J_m2": 3.66, "roomiest_hole_radius_A": 2.05, "roomiest_hole_radius_in_the_bulk_A": 1.67, "repeat_in_coincidence_cells": 1, "found_by": "A search of 759 trials on interatomic potentials, ranked by the learned PET-MAD, varied the grains' slide, the boundary's number of atoms and its repeat, at the crystal's composition. r²SCAN relaxed the lowest candidates, and this is the lowest of those that ended soundly, or the simplest that ties with it."}, "in_the_perfect_crystal": [{"defect": "O as an interstitial", "searched": {"PET-MAD": {"starts": 19, "forms": 1, "paths": 5}, "r²SCAN": {"forms": 1, "paths": 1}}, "forms": [{"form": "A", "O": {"neighbours_A": {"Al": [1.81, 1.81], "Ru": [2.15, 2.15, 2.15, 2.16]}, "next_atom_beyond_those_A": 3.37, "Voronoi_volume_A3": 8.4, "Bader_charge_e": -1.45}, "over_the_lowest_form_eV": {"r²SCAN": 0.0}}], "main_hops": [{"hop": 1, "between_forms": ["A", "A"], "atoms_that_move_A": [["O", 2.11]], "O_at_the_top": {"neighbours_A": {"Al": [1.81, 2.12, 2.14], "Ru": [2.0, 2.0]}, "next_atom_beyond_those_A": 2.66, "Voronoi_volume_A3": 9.1, "Bader_charge_e": -1.52, "moment_muB": 0.0}, "top_over_its_two_ends_eV": {"r²SCAN": [1.6, 1.6]}, "top_over_the_lowest_form_eV": {"r²SCAN": 1.6}}], "lowest_route_in_any_direction": {"hops_in_a_repeat": 2, "repeat_A": 2.98, "highest_hop": 1, "migration_barrier_eV": {"r²SCAN": 1.6, "PBEsol": 1.38, "RPBE": 1.26}}}], "at_the_boundary": [{"defect": "O as an interstitial", "searched": {"PET-MAD": {"starts": 176, "forms": 38, "paths": 133}, "r²SCAN": {"forms": 8, "paths": 8, "further_tops_looked_at": 5}}, "forms": [{"form": "A", "O": {"height_A": 1.13, "neighbours_A": {"Al": [1.77, 1.84, 1.85], "Ru": [2.24, 2.24]}, "next_atom_beyond_those_A": 3.26, "Voronoi_volume_A3": 10.2, "Bader_charge_e": -1.71}, "over_the_lowest_form_eV": {"r²SCAN": 0.0}}, {"form": "B", "O": {"height_A": 0.7, "neighbours_A": {"Al": [1.99, 1.99, 1.99, 2.0], "Ru": [2.37, 2.49]}, "next_atom_beyond_those_A": 3.08, "Voronoi_volume_A3": 9.9, "Bader_charge_e": -1.76}, "over_the_lowest_form_eV": {"r²SCAN": 0.53}}, {"form": "C", "O": {"height_A": 0.86, "neighbours_A": {"Al": [1.76, 1.76], "Ru": [2.11, 2.18, 2.21]}, "next_atom_beyond_those_A": 3.07, "Voronoi_volume_A3": 9.9, "Bader_charge_e": -1.51}, "over_the_lowest_form_eV": {"r²SCAN": 1.62}}, {"form": "D", "O": {"height_A": 1.45, "neighbours_A": {"Al": [1.95, 1.95], "Ru": [2.16, 2.16, 2.32, 2.41]}, "next_atom_beyond_those_A": 2.95, "Voronoi_volume_A3": 10.3, "Bader_charge_e": -1.37}, "over_the_lowest_form_eV": {"r²SCAN": 1.72}}, {"form": "E", "O": {"height_A": 0.88, "neighbours_A": {"Al": [1.97, 1.98], "Ru": [2.12, 2.12, 2.22, 2.42]}, "next_atom_beyond_those_A": 2.97, "Voronoi_volume_A3": 10.2, "Bader_charge_e": -1.34}, "over_the_lowest_form_eV": {"r²SCAN": 1.95}}, {"form": "F", "O": {"height_A": 0.31, "neighbours_A": {"Ru": [2.03, 2.03, 2.06, 2.13]}, "next_atom_beyond_those_A": 2.42, "Voronoi_volume_A3": 10.2, "Bader_charge_e": -1.11}, "over_the_lowest_form_eV": {"r²SCAN": 2.11}}], "main_hops": [{"hop": 1, "between_forms": ["A", "B"], "atoms_that_move_A": [["O", 1.81]], "O_at_the_top": {"height_A": 0.83, "neighbours_A": {"Al": [1.79, 1.8]}, "next_atom_beyond_those_A": 2.21, "Voronoi_volume_A3": 10.2, "Bader_charge_e": -1.7}, "top_over_its_two_ends_eV": {"r²SCAN": [0.83, 0.3]}, "top_over_the_lowest_form_eV": {"r²SCAN": 0.83}}, {"hop": 2, "between_forms": ["D", "E"], "atoms_that_move_A": [["O", 1.51]], "O_at_the_top": {"height_A": 1.42, "neighbours_A": {"Ru": [2.11, 2.14, 2.14], "Al": [2.18, 2.21, 2.31, 2.33]}, "next_atom_beyond_those_A": 3.04, "Voronoi_volume_A3": 10.1, "Bader_charge_e": -1.34}, "top_over_its_two_ends_eV": {"r²SCAN": [0.57, 0.34]}, "top_over_the_lowest_form_eV": {"r²SCAN": 2.29}}, {"hop": 3, "between_forms": ["F", "D"], "atoms_that_move_A": [["O", 1.27]], "O_at_the_top": {"height_A": 0.76, "neighbours_A": {"Ru": [2.05, 2.05, 2.15, 2.39], "Al": [2.28, 2.3]}, "next_atom_beyond_those_A": 2.78, "Voronoi_volume_A3": 10.7, "Bader_charge_e": -1.16}, "top_over_its_two_ends_eV": {"r²SCAN": [0.22, 0.61]}, "top_over_the_lowest_form_eV": {"r²SCAN": 2.33}}, {"hop": 4, "between_forms": ["F", "C"], "atoms_that_move_A": [["O", 1.98]], "O_at_the_top": {"height_A": 0.22, "neighbours_A": {"Al": [1.84, 1.85], "Ru": [2.07, 2.08]}, "next_atom_beyond_those_A": 2.41, "Voronoi_volume_A3": 9.5, "Bader_charge_e": -1.48}, "top_over_its_two_ends_eV": {"r²SCAN": [0.4, 0.89]}, "top_over_the_lowest_form_eV": {"r²SCAN": 2.5}}, {"hop": 5, "between_forms": ["B", "E"], "atoms_that_move_A": [["O", 3.72]], "O_at_the_top": {"height_A": 1.27, "neighbours_A": {"Al": [1.79, 1.79]}, "next_atom_beyond_those_A": 2.12, "Voronoi_volume_A3": 9.7, "Bader_charge_e": -1.49}, "top_over_its_two_ends_eV": {"r²SCAN": [2.2, 0.78]}, "top_over_the_lowest_form_eV": {"r²SCAN": 2.73}}], "lowest_route_along_[001]": {"hops_in_a_repeat": 2, "repeat_A": {"[001]": 2.98, "[1-30]": 0.0}, "highest_hop": 1, "migration_barrier_eV": {"r²SCAN": 0.83, "PBEsol": 0.65, "RPBE": 0.62}}, "lowest_route_along_[1-30]": {"hops_in_a_repeat": 6, "repeat_A": {"[001]": 0.0, "[1-30]": 9.43}, "highest_hop": 5, "migration_barrier_eV": {"r²SCAN": 2.73, "PBEsol": 2.59, "RPBE": 2.5}}}], "result": {"in the perfect crystal": {"migration_barrier_eV": {"r²SCAN": 1.6, "PBEsol": 1.38, "RPBE": 1.26}}, "along [001]": {"migration_barrier_eV": {"r²SCAN": 0.83, "PBEsol": 0.65, "RPBE": 0.62}}, "along [1-30]": {"migration_barrier_eV": {"r²SCAN": 2.73, "PBEsol": 2.59, "RPBE": 2.5}}, "segregation_energy_eV_negative_if_bound": {"r²SCAN": -1.69, "PBEsol": -1.74, "RPBE": -1.74}, "easiest_top_over_the_lowest_state_in_the_perfect_crystal_eV": {"r²SCAN": -0.87, "PBEsol": -1.1, "RPBE": -1.12}, "easiest_direction_less_the_perfect_crystal_eV": {"r²SCAN": -0.77, "PBEsol": -0.73, "RPBE": -0.64}, "agreement": "The methods agree on the sign. In r²SCAN, PBEsol and RPBE the migration barrier is lower along the boundary. They span 0.13 eV, or 17% of the largest.", "with_the_segregation_energy_counted": {"about": "That difference plus the segregation energy is the change in the activation energy of the flux that this defect carries, while it's dilute and in equilibrium with the perfect crystal. A strongly bound one soon fills its sites, and then gains less. Another defect may carry more.", "easiest_direction_less_the_perfect_crystal_eV": {"r²SCAN": -2.46, "PBEsol": -2.48, "RPBE": -2.38}, "agreement": "The methods agree on the sign. In r²SCAN, PBEsol and RPBE that flux has a lower activation energy along the boundary. They span 0.10 eV, or 4% of the largest."}, "log10_rates": {"about": "The common logarithm of (kT/h) exp(−E/kT), per second, with that migration barrier as E. The prefactor is assumed, and entropies and correlation are left out, so it may be off by a few powers of ten. It's for a defect that is already there.", "at_100_C": {"easiest direction": {"r²SCAN": 1.7, "PBEsol": 4.1, "RPBE": 4.5, "spread": 2.8}, "perfect crystal": {"r²SCAN": -8.7, "PBEsol": -5.7, "RPBE": -4.1, "spread": 4.6}}, "at_400_C": {"easiest direction": {"r²SCAN": 6.9, "PBEsol": 8.3, "RPBE": 8.5, "spread": 1.6}, "perfect crystal": {"r²SCAN": 1.2, "PBEsol": 2.8, "RPBE": 3.7, "spread": 2.5}}}}, "structures": {"of": "O as an interstitial, at the boundary, relaxed in r²SCAN", "cell_A": [[8.9491, 0.0, 0.0], [0.0, 9.4332, 0.0], [0.0, 0.0, 25.0331]], "boundary_at_z_A": 12.52, "symbols": "Ru Al Ru Al Al Ru Al Ru Ru Al Ru Al Al Ru Al Ru Ru Al Ru Al Al Ru Al Ru Ru Al Al Ru Ru Al Ru Al Al Ru Al Ru Ru Al Al Ru Al Ru Al Ru Al Ru Ru Al Ru Al Ru Al Al Ru Ru Al Ru Al Al Ru Al Ru Ru Al Al Ru Al Ru Ru Al Al Ru Ru Al Ru Al Al Ru Al Ru Ru Al Al Ru Al Ru Al Ru Al Ru Ru Al Ru Al Ru Al Al Ru Ru Al Ru Al Al Ru Al Ru Ru Al Al Ru Al Ru Ru Al Al Ru Ru Al Ru Al Al Ru Al Ru Ru Al Al Ru Al Ru Al Ru Al Ru Ru Al Ru Al Ru Al Al Ru Ru Al Ru Al Al Ru Al Ru Ru Al Al Ru Al Ru O", "lowest_form_A": [[1.49, 8.68, 0.61], [0.0, 4.1, 0.86], [1.49, 5.92, 1.69], [0.0, 0.98, 1.96], [0.0, 8.63, 23.53], [1.49, 3.82, 23.87], [0.0, 1.79, 24.47], [0.0, 6.54, 24.73], [4.47, 8.68, 0.61], [2.98, 4.1, 0.86], [4.47, 5.92, 1.69], [2.98, 0.98, 1.96], [2.98, 8.63, 23.53], [4.47, 3.82, 23.87], [2.98, 1.79, 24.47], [2.98, 6.54, 24.73], [7.46, 8.68, 0.61], [5.97, 4.1, 0.86], [7.46, 5.92, 1.69], [5.97, 0.98, 1.96], [5.97, 8.63, 23.53], [7.46, 3.82, 23.87], [5.97, 1.79, 24.47], [5.97, 6.54, 24.73], [1.49, 2.95, 2.53], [0.0, 7.75, 2.62], [0.0, 4.8, 3.61], [1.49, 0.09, 3.68], [1.49, 6.71, 4.47], [0.0, 2.02, 4.53], [1.49, 3.85, 5.47], [0.0, 8.53, 5.54], [0.0, 5.78, 6.34], [1.49, 1.02, 6.42], [0.0, 2.86, 7.37], [1.49, 7.6, 7.39], [1.5, 4.79, 8.19], [0.0, 0.08, 8.3], [0.0, 6.56, 9.26], [1.49, 1.94, 9.34], [0.0, 3.9, 9.94], [1.49, 8.45, 10.18], [0.0, 0.75, 11.07], [1.53, 5.5, 11.26], [0.0, 7.48, 11.84], [0.0, 2.91, 12.16], [1.52, 0.89, 13.16], [0.0, 5.3, 13.28], [1.5, 3.57, 14.18], [0.0, 8.7, 14.42], [1.48, 6.49, 15.22], [0.0, 1.78, 15.18], [0.0, 4.6, 16.16], [1.5, 9.37, 16.2], [1.5, 2.74, 17.02], [0.0, 7.48, 17.12], [1.49, 5.58, 18.02], [0.0, 0.9, 18.07], [0.0, 3.65, 18.9], [1.5, 8.42, 18.97], [0.0, 6.56, 19.92], [1.49, 1.82, 19.93], [1.49, 4.62, 20.77], [0.0, 9.34, 20.83], [0.0, 2.83, 21.82], [1.49, 7.46, 21.88], [0.0, 5.49, 22.54], [1.49, 0.96, 22.7], [4.47, 2.95, 2.53], [2.98, 7.75, 2.62], [2.98, 4.8, 3.61], [4.47, 0.09, 3.68], [4.47, 6.71, 4.47], [2.98, 2.02, 4.53], [4.47, 3.85, 5.47], [2.98, 8.53, 5.54], [2.99, 5.78, 6.34], [4.48, 1.01, 6.42], [2.98, 2.85, 7.37], [4.48, 7.6, 7.39], [4.48, 4.8, 8.2], [2.98, 0.09, 8.29], [2.99, 6.58, 9.27], [4.48, 1.94, 9.34], [3.0, 3.9, 9.95], [4.48, 8.47, 10.16], [2.98, 0.79, 11.03], [4.48, 5.56, 11.34], [3.0, 7.6, 11.9], [3.04, 2.94, 12.19], [4.48, 0.8, 13.16], [2.95, 5.42, 13.41], [4.48, 3.58, 14.2], [2.97, 8.47, 14.46], [4.48, 6.5, 15.12], [3.0, 1.73, 15.16], [2.98, 4.64, 16.16], [4.48, 9.36, 16.19], [4.48, 2.75, 17.02], [2.99, 7.44, 17.09], [4.48, 5.58, 18.03], [2.99, 0.89, 18.07], [2.98, 3.66, 18.9], [4.48, 8.41, 18.97], [2.98, 6.56, 19.92], [4.47, 1.82, 19.93], [4.47, 4.62, 20.77], [2.99, 9.34, 20.83], [2.99, 2.83, 21.82], [4.47, 7.46, 21.87], [2.98, 5.49, 22.54], [4.47, 0.96, 22.71], [7.46, 2.95, 2.53], [5.97, 7.75, 2.62], [5.96, 4.8, 3.61], [7.46, 0.09, 3.68], [7.46, 6.71, 4.47], [5.97, 2.02, 4.53], [7.46, 3.85, 5.47], [5.97, 8.54, 5.54], [5.97, 5.78, 6.34], [7.46, 1.02, 6.42], [5.97, 2.85, 7.37], [7.46, 7.6, 7.39], [7.46, 4.79, 8.19], [5.98, 0.09, 8.29], [5.96, 6.58, 9.27], [7.47, 1.94, 9.34], [5.95, 3.9, 9.95], [7.46, 8.45, 10.18], [5.98, 0.79, 11.03], [7.42, 5.5, 11.26], [5.96, 7.6, 11.9], [5.92, 2.94, 12.19], [7.43, 0.89, 13.16], [6.0, 5.42, 13.41], [7.45, 3.58, 14.18], [5.98, 8.47, 14.46], [7.48, 6.49, 15.22], [5.96, 1.73, 15.16], [5.97, 4.64, 16.16], [7.46, 9.37, 16.2], [7.45, 2.74, 17.02], [5.96, 7.44, 17.09], [7.46, 5.58, 18.02], [5.96, 0.89, 18.07], [5.97, 3.66, 18.9], [7.45, 8.42, 18.97], [5.97, 6.56, 19.92], [7.46, 1.82, 19.93], [7.46, 4.62, 20.77], [5.96, 9.34, 20.83], [5.96, 2.83, 21.82], [7.46, 7.45, 21.88], [5.97, 5.49, 22.54], [7.46, 0.96, 22.7], [0.0, 7.1, 13.65]], "top_of_the_easiest_route_A": [[1.49, 8.68, 0.61], [0.0, 4.1, 0.86], [1.49, 5.92, 1.69], [0.0, 0.98, 1.96], [0.0, 8.63, 23.53], [1.49, 3.82, 23.87], [0.0, 1.79, 24.47], [0.0, 6.54, 24.73], [4.47, 8.68, 0.61], [2.98, 4.1, 0.86], [4.47, 5.92, 1.69], [2.98, 0.98, 1.96], [2.98, 8.63, 23.53], [4.47, 3.82, 23.87], [2.98, 1.79, 24.47], [2.98, 6.54, 24.73], [7.46, 8.68, 0.61], [5.97, 4.1, 0.86], [7.46, 5.92, 1.69], [5.97, 0.98, 1.96], [5.97, 8.63, 23.53], [7.46, 3.82, 23.87], [5.97, 1.79, 24.47], [5.97, 6.54, 24.73], [1.49, 2.95, 2.53], [0.0, 7.75, 2.62], [0.0, 4.8, 3.61], [1.5, 0.1, 3.68], [1.5, 6.71, 4.47], [0.0, 2.02, 4.53], [1.5, 3.86, 5.47], [0.0, 8.54, 5.54], [0.0, 5.78, 6.35], [1.5, 1.02, 6.42], [0.0, 2.86, 7.37], [1.5, 7.6, 7.38], [1.51, 4.79, 8.19], [0.0, 0.1, 8.28], [0.01, 6.56, 9.24], [1.5, 1.95, 9.34], [-0.0, 3.9, 9.95], [1.52, 8.46, 10.11], [0.04, 0.78, 11.06], [1.53, 5.44, 11.25], [0.06, 7.51, 11.79], [-0.04, 2.94, 12.19], [1.51, 0.97, 13.19], [0.02, 5.4, 13.4], [1.48, 3.58, 14.19], [-0.07, 8.54, 14.46], [1.45, 6.49, 15.22], [-0.01, 1.74, 15.18], [-0.01, 4.62, 16.17], [1.48, 9.36, 16.22], [1.49, 2.74, 17.02], [-0.02, 7.44, 17.1], [1.48, 5.57, 18.03], [-0.01, 0.9, 18.08], [-0.0, 3.65, 18.9], [1.48, 8.41, 18.96], [-0.0, 6.55, 19.92], [1.49, 1.82, 19.93], [1.49, 4.61, 20.78], [-0.0, 9.33, 20.83], [-0.0, 2.83, 21.82], [1.49, 7.45, 21.88], [-0.0, 5.49, 22.54], [1.49, 0.96, 22.7], [4.48, 2.95, 2.53], [2.98, 7.75, 2.62], [2.99, 4.8, 3.61], [4.48, 0.1, 3.68], [4.48, 6.71, 4.47], [2.99, 2.02, 4.53], [4.48, 3.86, 5.48], [3.0, 8.54, 5.53], [3.0, 5.78, 6.35], [4.49, 1.02, 6.42], [3.0, 2.86, 7.37], [4.49, 7.6, 7.4], [4.5, 4.8, 8.21], [3.01, 0.1, 8.28], [3.01, 6.57, 9.26], [4.49, 1.95, 9.35], [3.02, 3.9, 9.95], [4.49, 8.48, 10.18], [2.97, 0.78, 11.04], [4.49, 5.59, 11.34], [2.99, 7.58, 11.88], [3.02, 2.94, 12.19], [4.46, 0.76, 13.15], [2.96, 5.37, 13.4], [4.47, 3.55, 14.21], [2.96, 8.49, 14.48], [4.45, 6.52, 15.05], [2.98, 1.73, 15.18], [2.97, 4.65, 16.15], [4.47, 9.35, 16.2], [4.47, 2.74, 17.02], [2.98, 7.43, 17.08], [4.47, 5.58, 18.02], [2.98, 0.9, 18.07], [2.98, 3.66, 18.9], [4.47, 8.41, 18.96], [2.98, 6.55, 19.92], [4.47, 1.82, 19.93], [4.47, 4.62, 20.77], [2.98, 9.33, 20.83], [2.98, 2.83, 21.82], [4.47, 7.45, 21.87], [2.98, 5.49, 22.54], [4.47, 0.96, 22.7], [7.46, 2.95, 2.53], [5.97, 7.75, 2.62], [5.97, 4.8, 3.61], [7.46, 0.1, 3.68], [7.46, 6.71, 4.47], [5.97, 2.02, 4.53], [7.46, 3.86, 5.48], [5.97, 8.54, 5.54], [5.98, 5.78, 6.34], [7.46, 1.02, 6.42], [5.98, 2.86, 7.38], [7.46, 7.6, 7.39], [7.46, 4.8, 8.21], [5.98, 0.1, 8.29], [5.98, 6.59, 9.29], [7.47, 1.95, 9.35], [5.97, 3.92, 9.98], [7.48, 8.47, 10.18], [5.98, 0.8, 11.04], [7.48, 5.56, 11.34], [6.0, 7.63, 11.94], [5.94, 2.94, 12.21], [7.45, 0.86, 13.17], [5.98, 5.39, 13.4], [7.45, 3.56, 14.21], [5.98, 8.47, 14.47], [7.43, 6.47, 15.16], [5.96, 1.72, 15.16], [5.94, 4.64, 16.16], [7.45, 9.36, 16.22], [7.44, 2.74, 17.02], [5.95, 7.43, 17.08], [7.45, 5.57, 18.03], [5.96, 0.89, 18.07], [5.96, 3.65, 18.9], [7.45, 8.41, 18.97], [5.96, 6.55, 19.92], [7.45, 1.82, 19.94], [7.45, 4.62, 20.77], [5.96, 9.33, 20.83], [5.96, 2.83, 21.82], [7.45, 7.45, 21.88], [5.96, 5.49, 22.54], [7.46, 0.96, 22.7], [0.93, 7.54, 13.35]]}, "run_times": ["search for forms and paths on the learned potential PET-MAD (157 atoms): 1,270 s on 16 vCPUs (Intel Xeon).", "r²SCAN relaxations of forms, paths and saddles in the DFT code, 20 runs (129 to 157 atoms): 198 to 2,832 s each on 8 vCPUs (AMD EPYC, AMD EPYC 9755, Intel Xeon).", "search for forms and paths on the learned potential PET-MAD, 8 runs (129 to 157 atoms): 3 to 459 s each on 8 vCPUs (AMD EPYC, Intel Xeon).", "r²SCAN single point, with a search for lower electronic states, in the DFT code, 14 runs (128 to 157 atoms): 397 to 3,535 s each on 16 vCPUs (AMD EPYC, AMD EPYC 9755, Intel Xeon, Intel Xeon 6975P-C).", "PBEsol stresses of the perfect crystal, for its lattice, in the DFT code (2 atoms): 5 s on 16 vCPUs (AMD EPYC).", "PBEsol single point, with a search for lower electronic states, in the DFT code, 5 runs (129 to 157 atoms): 24 to 30 s each on one H100.", "RPBE stresses of the perfect crystal, for its lattice, in the DFT code (2 atoms): 5 s on 16 vCPUs (AMD EPYC).", "RPBE single point, with a search for lower electronic states, in the DFT code, 5 runs (129 to 157 atoms): 23 to 31 s each on one H100.", "r²SCAN single point, with a search for lower electronic states, in the DFT code (156 atoms): 46 s on one H200.", "PBEsol single point, with a search for lower electronic states, in the DFT code (156 atoms): 22 s on one H200.", "RPBE single point, with a search for lower electronic states, in the DFT code (156 atoms): 24 s on one H200.", "PBEsol single point, with a search for lower electronic states, in the DFT code (128 atoms): 121 s on 16 vCPUs (AMD EPYC).", "RPBE single point, with a search for lower electronic states, in the DFT code (128 atoms): 146 s on 16 vCPUs (AMD EPYC)."]}